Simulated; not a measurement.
{"formula": "Y2Pd3GaSn4", "space_group": "P-4m2", "property": "plasma frequency and Fermi velocity", "method": {"name": "r²SCAN", "program": "The DFT code and BoltzTraP2 26.3.1", "known_error": "In our tests on 28 metals, its plasma frequencies missed the measured ones by 13% in the median and were mostly too high, most of all in the magnets Fe and FeSn, at 1.7 and 2.6 times the measured."}, "notes": ["BoltzTraP2 interpolated the bands from 616 irreducible k-points. The sums over the Fermi surface are at 300 K, without spin–orbit coupling. The plasma frequency is Drude's, unscreened. All electrons are taken to have one mean free path λ, which isn't calculated. Correlations that make electrons heavier are left out."], "structure": {"cell": {"a": 4.273, "c": 11.829}, "sites": [["Y", "2g", 0, 0.5, 0.2486], ["Pd", "1a", 0, 0, 0], ["Pd", "2g", 0, 0.5, 0.6421], ["Ga", "1b", 0.5, 0.5, 0], ["Sn", "1c", 0.5, 0.5, 0.5], ["Sn", "1d", 0, 0, 0.5], ["Sn", "2g", 0, 0.5, 0.8589]], "relaxed_in": "r²SCAN", "starting_structure": "a guess, made by putting other elements into a known structure and scaling its cell"}, "values": {"plasma_frequency_eV": 3.82, "rms_fermi_velocity_1e5_m_per_s": 7.03, "resistivity_times_mean_free_path_1e-16_ohm_m2": 25.1, "lowest_plasma_frequency_eV": 2.26, "highest_plasma_frequency_eV": 4.4, "resistivity_times_mean_free_path_along_best_axis_1e-16_ohm_m2": 19.6, "resistivity_times_mean_free_path_along_worst_axis_1e-16_ohm_m2": 57.0}, "ground_state": {"method": "r²SCAN", "program": "dft", "energy_above_hull_meV_per_atom": 80, "magnetic_order": "none"}, "notes_on_the_results": {"notes": ["The plasma frequency is 4.40 eV in the ab plane and 2.26 along c, with a root mean square of 3.82. On their own k-mesh, these sums have 0.24 states per eV and atom at the Fermi level.", "The resistivity times λ is 19.6 × 10⁻¹⁶ Ω m² in the ab plane and 57.0 along c, with a harmonic mean of 25.1."]}, "run_times": {"this_property": ["r²SCAN single point with band energies (10 atoms, 196 k-points, bands at 45 k-points): 28 s on 4 vCPUs (AMD EPYC).", "r²SCAN single point with band energies, 6 runs (10 atoms, 196 k-points): from 14 s (bands at 105 k-points) to 34 s (bands at 320 k-points) on 16 vCPUs (AMD EPYC), summing to 2.6 min.", "BoltzTraP2, band interpolation and Boltzmann transport, 4 runs (10 atoms, 5 bands): from 5 s (45 irreducible k-points) to 8 s (616 irreducible k-points) on 4 vCPUs (AMD EPYC), summing to 25 s.", "Together these used 45 vCPU-minutes."]}}